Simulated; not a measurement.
{"property": "nucleation of a metal on a surface: a small cluster, flat against heaped", "metal": "Ru", "atoms": 4, "substrate": "α-cristobalite SiO₂(101) with 4.9 NH₂ per nm²", "series": ["Ru clusters on α-cristobalite SiO₂(101) with 4.9 NH₂ per nm², by the number of atoms", "Clusters of 4 atoms on α-cristobalite SiO₂(101) with 4.9 NH₂ per nm², by the metal", "Clusters of 4 Ru atoms, by the substrate"], "slab": "The slab was cut from the bulk crystal, with two sheets of tetrahedra. Its lowest layers are held at the bulk's places, and their cut bonds are capped with H. Its top was annealed with the learned potential PET-MAD-S 1.6, and r²SCAN+rVV10 then chose among several forms. Its cell has 120 atoms. Its top sheet keeps the crystal's tilts. So a structure in which the slab's atoms have moved far can count some of that gain as binding.", "method": "Plane-wave PAW DFT, with a dipole correction, a 2×2 k-mesh and 0.03 eV of Gaussian smearing, from which the energies are extrapolated to none. r²SCAN+rVV10 (cutoff 570 eV) chose the structures. PBEsol (510 eV) and rev-vdW-DF2 (510 eV) relaxed those again wherever they give a value, with no wider search. All are on r²SCAN+rVV10's lattice. HSE06+D3(BJ) (510 eV) gives single points on r²SCAN+rVV10's structures. In the DFT code each final energy had a search for lower electronic states with collinear spins, which doesn't try every magnetic order. There is no spin–orbit, zero-point or thermal term, and no vibrations were calculated. The free atom is in each method's lowest state, which needn't be the real atom's.", "search": "The learned potentials PET-MAD-S v1.6.0 and PET-OMat-S v1.0.0 (with D3) and a third one relaxed 562 random, grown and altered starts, some of them as deep as the lone adatom, and any that split or came within 4.3 Å of its periodic image was dropped. r²SCAN+rVV10 at 450 eV on a 1×1 k-mesh shifted off Γ began to relax 39 of their low structures, and went on with 8, of which 4 had the full settings. A potential also chose some of the relaxations' steps, but every structure here ends on DFT's own forces (at most 0.06 eV/Å, or 0.08 in the other relaxed methods).", "definitions": "A cluster is heaped if an atom sits on top of others, or stands over 1.2 Å above one and clearly further from the slab, so an upright one counts. Any other is called flat, and can be tilted, puckered or even three-dimensional. Either may be a saddle. One under which a bond of the slab has parted counts apart, as reacted. Reactions, alloying and defects weren't searched for. But for their difference, the energies are of the lower of flat and heaped, and a positive binding is a gain.", "known_errors": "This method missed our own marks against measurements. In r²SCAN+rVV10, dimers' binding on metals had a median error of 47% (0.09 eV; always guessing the measured median gives 34%), too strong in 6 of 14, with the right sign in 10 of 11 changes over 0.1 eV. Lone atoms' binding, nearly all on metals, had a median error of 26% (0.53 eV; always guessing the measured median gives 15%), too strong in 21 of 26, with the right sign in 48 of 62 changes over 0.1 eV. Whether the flat cluster of six is the lower gave the observed wetting in 50 of 59 pairs, and wrongly said 'wets' in 9 and 'does not wet' in 0, while guessing that metals alone are wetted gets 50. No nitride, silica or passivated face was among these. A search of twice the effort from another seed, on 25 random pairs of this sort, ended over 0.1 eV lower for 8 of 129 structures and as much higher for 1 (by at most 1.2 eV, or 11% of that one's binding against free atoms). It found 6 forms that the first hadn't, and missed 3. With a denser mesh (and a metal one layer thicker) or a wider sheet, the binding per atom of 12 clusters of four against free atoms moved by at most 0.09 eV (2%). Heaped less flat moved by at most 0.11 eV (10% of its mean size), but for one case whose new search missed the lowest heap, by 2.0 eV.", "doubts": ["Some of these results are doubtful; see the notes after them."], "note": "Its flat form's atoms differ in height by 1.0 Å, so that form isn't a level layer.", "energies_eV": {"heaped less flat, for the whole cluster (positive if flat is lower)": {"r²SCAN+rVV10": 0.06, "PBEsol": 0.06, "rev-vdW-DF2": 0.08, "HSE06+D3(BJ)": 0.08}, "binding per atom, against lone adatoms": {"r²SCAN+rVV10": 1.4, "PBEsol": 1.05, "rev-vdW-DF2": 1.35, "HSE06+D3(BJ)": 1.08}, "binding of the last atom, against a lone adatom": {"r²SCAN+rVV10": 2.36, "PBEsol": 1.83, "rev-vdW-DF2": 2.83}, "energy per atom over the bulk metal": {"r²SCAN+rVV10": 3.45, "PBEsol": 3.59, "rev-vdW-DF2": 3.38}, "binding per atom, against free atoms": {"r²SCAN+rVV10": 3.23, "PBEsol": 4.17, "rev-vdW-DF2": 3.78, "HSE06+D3(BJ)": 2.63}, "binding against two clusters, of 2 and 2 atoms": {"r²SCAN+rVV10": 2.49, "PBEsol": 2.69, "rev-vdW-DF2": 3.19, "HSE06+D3(BJ)": 1.72}}, "agreement_on_the_sign": {"heaped less flat, for the whole cluster (positive if flat is lower)": "all 4 methods agree", "binding per atom, against lone adatoms": "all 4 methods agree"}, "reacted_over_the_lowest_intact_in_r²SCAN+rVV10_eV": -1.47, "structures_in_r²SCAN+rVV10": {"surface_cell_ang": [[12.86, 0.0], [-2.05, 12.69]], "flat": {"shape": "planar", "raised_atoms": 0, "distances_between_neighbours_ang": [2.23, 2.25, 2.25, 2.25, 3.15, 3.2], "each_atom's_nearest_in_the_slab_ang": ["N 2.36", "H 2.89", "N 2.21, H 2.50", "N 2.22"], "heights_over_the_clean_slab's_highest_atom_but_H_ang": [0.91, 1.89, 1.55, 1.13], "largest_move_of_a_slab_atom_but_H_ang": 0.65, "bader_charge_e": -0.12, "atoms'_Hirshfeld_moments_muB": [-1.2, 1.4, 0.9, -1.0], "moment_of_the_cell_muB": 0.0, "highest_filled_and_lowest_empty_level_on_the_mesh_from_the_vacuum_eV": [-3.4, -2.49], "binding_within_the_cluster_lifted_off_and_frozen_eV": 10.3, "binding_of_that_frozen_cluster_to_the_slab_eV": 2.6, "distance_to_its_periodic_image_ang": 9.9, "atoms_from_its_middle_ang": ["Ru 0.47 -1.46 -0.46", "Ru -0.46 1.44 0.52", "Ru -1.47 -0.52 0.18", "Ru 1.46 0.55 -0.24"], "nearest_slab_atoms_ang": ["N -3.05 -1.09 -1.25", "N 2.77 1.57 -1.72", "N 0.74 -3.71 -1.14", "H -2.85 -2.09 -1.21", "H 2.49 2.54 -1.58", "H -0.18 -4.07 -0.89", "H 3.76 1.51 -1.43", "H -4.02 -0.97 -0.98", "H 1.44 -4.15 -0.57", "H -0.97 3.84 -1.01", "Si 1.04 -3.51 -2.83", "O -1.42 0.47 -2.91", "O -0.25 -2.73 -3.39", "Si -2.72 -0.46 -2.85", "Si 2.59 0.98 -3.35", "O 2.43 -2.70 -2.87"]}, "heaped": {"shape": "planar", "raised_atoms": 1, "distances_between_neighbours_ang": [2.24, 2.24, 2.25, 2.26, 3.17, 3.18], "each_atom's_nearest_in_the_slab_ang": ["N 2.40, H 2.69", "N 2.17", "H 3.49", "N 2.19"], "heights_over_the_clean_slab's_highest_atom_but_H_ang": [0.62, 1.49, 2.01, 1.06], "largest_move_of_a_slab_atom_but_H_ang": 0.55, "bader_charge_e": -0.13, "atoms'_Hirshfeld_moments_muB": [-1.0, 0.6, 1.7, 0.7], "moment_of_the_cell_muB": 2.0, "highest_filled_and_lowest_empty_level_on_the_mesh_from_the_vacuum_eV": [-3.31, -2.49], "binding_within_the_cluster_lifted_off_and_frozen_eV": 10.32, "binding_of_that_frozen_cluster_to_the_slab_eV": 2.52, "distance_to_its_periodic_image_ang": 10.1, "atoms_from_its_middle_ang": ["Ru -1.42 0.27 -0.68", "Ru -0.39 -1.52 0.19", "Ru 1.39 -0.26 0.71", "Ru 0.42 1.51 -0.23"], "nearest_slab_atoms_ang": ["N -0.42 -3.19 -1.19", "N 1.47 2.81 -1.66", "N -3.78 0.26 -1.11", "H 2.44 2.80 -1.31", "H -1.35 -3.62 -1.15", "H -3.99 1.00 -0.44", "H 0.27 -3.88 -0.92", "H 1.15 3.78 -1.59", "O -2.61 1.79 -2.81", "H -4.30 -0.55 -0.82", "Si -0.14 -2.48 -2.77", "O -1.45 -1.68 -3.23", "Si -3.84 0.75 -2.77", "Si 1.40 2.13 -3.26", "O 1.21 -1.62 -2.79"]}, "reacted": {"shape": "planar", "distances_between_neighbours_ang": [2.35, 2.43, 2.44, 2.46, 2.69], "each_atom's_nearest_in_the_slab_ang": ["N 2.08, N 2.08, N 2.34", "N 2.11, Si 2.26", "N 2.11, O 2.23, H 2.33", "H 1.60, N 2.11, O 2.31"], "heights_over_the_clean_slab's_highest_atom_but_H_ang": [0.28, 0.37, -0.54, -0.25], "slab_bonds_parted": {"H–N": 1, "N–Si": 1}, "largest_move_of_a_slab_atom_but_H_ang": 2.7, "bader_charge_e": 0.79, "atoms'_Hirshfeld_moments_muB": [1.1, 0.0, 0.8, 0.0], "moment_of_the_cell_muB": 2.0, "highest_filled_and_lowest_empty_level_on_the_mesh_from_the_vacuum_eV": [-3.06, -2.18], "distance_to_its_periodic_image_ang": 9.9, "atoms_from_its_middle_ang": ["Ru -1.72 1.27 0.31", "Ru -0.57 -0.87 0.40", "Ru 1.64 -1.44 -0.50", "Ru 0.65 1.04 -0.21"], "nearest_slab_atoms_ang": ["H 1.70 1.66 0.83", "N -0.44 2.85 -0.08", "N -2.57 -0.52 0.98", "N 3.36 -0.35 0.06", "O 0.49 -2.51 -2.09", "Si -0.50 -1.14 -1.84", "O 2.16 1.47 -1.92", "H 3.01 -3.19 0.19", "N -3.74 2.34 -0.18", "H -0.20 3.37 0.75", "H 3.17 0.24 0.87", "H 4.18 -0.93 0.24", "H -2.80 -0.59 1.97", "H -3.30 -0.98 0.45", "Si 0.85 1.36 -2.97", "H -4.41 1.98 0.49", "Si 3.42 0.53 -1.48", "H -3.67 3.35 -0.03", "O -3.28 0.55 -2.12", "O 0.01 -0.03 -2.98", "O 3.71 -0.57 -2.63", "Si -0.28 3.71 -1.54", "O -0.06 2.69 -2.78", "N 3.58 -3.95 -0.20", "Si -4.09 1.92 -1.85", "O -1.92 -1.67 -2.51"]}}, "states_in_HSE06+D3(BJ)": {"flat": {"moment_of_the_cell_muB": 0.0, "highest_filled_and_lowest_empty_level_on_the_mesh_from_the_vacuum_eV": [-3.61, -2.16]}, "heaped": {"moment_of_the_cell_muB": 0.0, "highest_filled_and_lowest_empty_level_on_the_mesh_from_the_vacuum_eV": [-3.48, -2.04]}, "clean slab": {"band_edges_from_the_vacuum_on_a_2x2_mesh_through_Gamma_eV": [-6.7, -0.61]}, "D3's_part_of_heaped_less_flat_which_can_jump_with_coordination_eV": -0.04}, "lone_adatom": {"binding_against_the_free_atom_eV": {"r²SCAN+rVV10": 1.83, "PBEsol": 3.12, "rev-vdW-DF2": 2.43, "HSE06+D3(BJ)": 1.55}, "in_r²SCAN+rVV10": {"each_atom's_nearest_in_the_slab_ang": ["N 2.09, N 2.18, N 2.23, O 2.27, Si 2.37"], "heights_over_the_clean_slab's_highest_atom_but_H_ang": [-0.62], "largest_move_of_a_slab_atom_but_H_ang": 0.5, "bader_charge_e": 0.01, "atoms'_Hirshfeld_moments_muB": [0.0], "moment_of_the_cell_muB": 0.0, "highest_filled_and_lowest_empty_level_on_the_mesh_from_the_vacuum_eV": [-2.27, -0.69]}}, "free_atom's_unpaired_electrons": {"r²SCAN+rVV10": 4.0, "PBEsol": 4.0, "rev-vdW-DF2": 4.0, "HSE06+D3(BJ)": 4.0}, "bulk_metal_cohesive_energy_eV": {"r²SCAN+rVV10": 6.67, "PBEsol": 7.77, "rev-vdW-DF2": 7.16}, "clean_slab_in_r²SCAN+rVV10": {"band_edges_from_the_vacuum_on_a_2x2_mesh_through_Gamma_eV": [-5.94, -0.5]}, "other_runs": "Those of the lone adatom, the clean slab and the other references are in this pair's record of two atoms, and each smaller cluster's in its own.", "notes_on_the_results": {"doubts": ["Under the lone adatom, a slab atom over 4.5 Å away moved by 1.7 Å, so its energy may include a change of the surface itself.", "The lone adatom lies 0.6 Å below the slab's highest atom but H, and so in the surface or a hollow of it.", "Under the heaped cluster of 3, a slab atom over 4.5 Å away moved by 1.1 Å, so its energy may include a change of the surface itself.", "Under the flat cluster, a slab atom over 4.5 Å away moved by 1.1 Å, so its energy may include a change of the surface itself.", "Under the heaped cluster, a slab atom over 4.5 Å away moved by 1.4 Å, so its energy may include a change of the surface itself.", "In r²SCAN+rVV10 the lone adatom has sunk into the surface, while 4 of the 4 atoms of the cluster that the energies use lie over 1.5 Å higher. So its bindings against lone adatoms include the cost of bringing those up, and don't say how atoms bind when they meet on top of the surface.", "With 2, 3 and 4 Ru a reacted structure lies lower in r²SCAN+rVV10, so the intact ones that the energies use are only metastable.", "The program questioned the state or energy of the lone adatom in HSE06+D3(BJ) (dispersion_reference_change)."]}, "run_times": ["relaxations with a learned potential, and not DFT, 5 runs (124 atoms): 1 to 26 s each on one shared H100.", "search for a cluster's structures on the learned potential PET-MAD-S v1.6.0 (124 atoms): 1,421 s on 8 vCPUs (AMD EPYC).", "search for a cluster's structures on the learned potential PET-OMat-S v1.0.0 (124 atoms): 959 s on 8 vCPUs (AMD EPYC).", "r²SCAN+rVV10 points of a first look at a cluster, in the DFT code, 9 runs (124 atoms): 656 to 1,156 s each on 8 vCPUs (AMD EPYC 9755, Intel Xeon).", "r²SCAN+rVV10 points of a first look at a cluster (first steps chosen on PET-MAD-S v1.6.0, corrected to them), in the DFT code, 7 runs (124 atoms): 281 to 1,097 s each on 8 vCPUs (AMD EPYC, AMD EPYC 9755, Intel Xeon).", "r²SCAN+rVV10 points of a first look at a cluster (first steps chosen on PET-OMat-S v1.0.0, corrected to them), in the DFT code, 6 runs (124 atoms): 573 to 945 s each on 8 vCPUs (AMD EPYC 9755, Intel Xeon).", "r²SCAN+rVV10 points that relax a cluster, in the DFT code, 4 runs (124 atoms): 115 to 274 s each on 8 vCPUs (AMD EPYC, AMD EPYC 9755, Intel Xeon).", "r²SCAN+rVV10 points that relax a cluster (first steps chosen on PET-MAD-S v1.6.0, corrected to them), in the DFT code, 4 runs (124 atoms): 283 to 779 s each on 8 vCPUs (AMD EPYC, AMD EPYC 9755, Intel Xeon).", "r²SCAN+rVV10 points that relax a cluster, with the search for lower states, in the DFT code (124 atoms): 524 s on 16 vCPUs (AMD EPYC).", "r²SCAN+rVV10 points that relax a cluster, with the search for lower states (first steps chosen on PET-MAD-S v1.6.0, corrected to them), in the DFT code, 3 runs (124 atoms): 732 to 1,646 s each on 16 vCPUs (Intel Xeon).", "search for a cluster's structures at the lone adatom's depth, on the learned potential PET-MAD-S v1.6.0, 3 runs (124 atoms): 359 to 390 s each on 16 vCPUs (AMD EPYC).", "search for a cluster's structures at the lone adatom's depth, on the learned potential PET-OMat-S v1.0.0, 3 runs (124 atoms): 223 to 302 s each on 16 vCPUs (AMD EPYC, Intel Xeon).", "r²SCAN+rVV10 points of a first look at a cluster (first steps chosen on PET-MAD-S v1.6.0, corrected to them), in the DFT code, 7 runs (124 atoms): 31 to 57 s each on one H100.", "r²SCAN+rVV10 points of a first look at a cluster (first steps chosen on PET-OMat-S v1.0.0, corrected to them), in the DFT code, 10 runs (124 atoms): 26 to 40 s each on one H100.", "PBEsol points that relax a cluster, with the search for lower states, in the DFT code (124 atoms): 1,107 s on 16 vCPUs (Intel Xeon 6975P-C).", "rev-vdW-DF2 points that relax a cluster, with the search for lower states, in the DFT code (124 atoms): 1,376 s on 16 vCPUs (Intel Xeon).", "HSE06+D3(BJ) single point of a cluster on its slab, with the search for lower states, in the DFT code, 2 runs (124 atoms): 5,073 to 10,048 s each on 32 vCPUs (AMD EPYC, AMD EPYC 9755).", "r²SCAN+rVV10 single points of a cluster lifted off its slab, with the search for lower states, in the DFT code, 2 runs (4 atoms): 555 to 708 s each on 8 vCPUs (AMD EPYC 9755).", "PBEsol points that relax a cluster, with the search for lower states (first steps chosen on PET-MAD-S v1.6.0, corrected to them), in the DFT code (124 atoms): 300 s on 16 vCPUs (AMD EPYC).", "rev-vdW-DF2 points that relax a cluster, with the search for lower states (first steps chosen on PET-MAD-S v1.6.0, corrected to them), in the DFT code (124 atoms): 1,224 s on 16 vCPUs (Intel Xeon)."]}